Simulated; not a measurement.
{"series": "Reactions with Zn(C2H5)2 in the gas: exchange of ligands, by its Zn–C2H5, at a precursor's CH2CHCH2", "what_changes": "the precursor, which may be a fragment of one or the product of its earlier exchanges, and may never have been made", "about": "These values are gathered from the members' own records, and the series may have further members that aren't given here. A pair of members is compared in the methods that have both. The methods disagree on it if two put it in opposite orders, each by more than any stated margin, and it's otherwise too close to tell if one is within that margin. Signs are counted likewise. A percentage is null where the mean size is within the margin. Agreement between methods doesn't show that they're right.", "quantities": [{"quantity": "the reaction's enthalpy at 298 K, in kJ/mol", "methods_and_checks": ["Single points in def2-TZVPD in PySCF, on ωB97X-D3(BJ) structures (or in a few cases ωB97X-V's) that the learned potential OrbMol-v2 proposed, with harmonic thermal terms. Each is one reaction of free molecules in the gas, which was listed by rule, and the pair may react faster in another way. Against measurements on small molecules, ωB97M-V missed three of our five marks. Its reaction enthalpies are off by 7 kJ/mol on average (8%) in 27 cases with no transition metal, which passed, and by 20 (24%) in 14 with one, which missed. Its 16 rates of abstraction are off threefold on average, which passed. Its 12 other rates are off twentyfold, and their changes between like cases by 106%, which missed. The worst are its only two of transition metals: Ti(NMe2)4 with NH3 is ten million times too slow, for no known reason, and Fe(CO)4 with H2, which changes spin, 20,000 times too fast. Its 20 activation energies are off by 7 kJ/mol (42%), which missed. In that order CCSD(T), which lacks that Ti case, is off by 6%, 16%, elevenfold, eightfold and 21%. Four more cases have no calculated rate. Nearly all the rates are of silanes and germanes, and none is of Mo, W, Ru, Rh or Ir, nor of an exchange between centres, a silylation, an addition to an oxo or a transfer of O."], "members": [{"member": "Co(CH2CHCH2)(CO)3 + Zn(C2H5)2 → Co(C2H5)(CO)3 + Zn(CH2CHCH2)(C2H5)", "note": "Its own record has doubts.", "ωB97M-V": 80.5, "PW6B95-D3(BJ)": 77.3, "PBE0-D3(BJ)": 78.1, "r²SCAN-D4": 82.6}, {"member": "Ir(CH2CHCH2)(CO)3 + Zn(C2H5)2 → Ir(C2H5)(CO)3 + Zn(CH2CHCH2)(C2H5)", "note": "Its own record has doubts.", "ωB97M-V": 53.0, "PW6B95-D3(BJ)": 45.0, "PBE0-D3(BJ)": 52.7, "r²SCAN-D4": 50.8}, {"member": "Mo(CH2CHCH2)4 + Zn(C2H5)2 → Mo(CH2CHCH2)3(C2H5) + Zn(CH2CHCH2)(C2H5)", "note": "Its own record has doubts.", "ωB97M-V": 45.7, "PW6B95-D3(BJ)": 48.3, "PBE0-D3(BJ)": 44.4, "r²SCAN-D4": 42.7}, {"member": "Mo(CH2CHCH2)Cp(CO)2 + Zn(C2H5)2 → Mo(C2H5)Cp(CO)2 + Zn(CH2CHCH2)(C2H5) (Cp is cyclopentadienyl, C5H5)", "ωB97M-V": 97.1, "PW6B95-D3(BJ)": 96.8, "PBE0-D3(BJ)": 99.4, "r²SCAN-D4": 98.0}, {"member": "Ni(CH2CHCH2)2 + Zn(C2H5)2 → Ni(CH2CHCH2)(C2H5) + Zn(CH2CHCH2)(C2H5)", "note": "Its own record has doubts.", "ωB97M-V": 90.2, "PW6B95-D3(BJ)": 90.2, "PBE0-D3(BJ)": 90.3, "r²SCAN-D4": 94.2}, {"member": "Ni(CH2CHCH2)Cp + Zn(C2H5)2 → Ni(C2H5)Cp + Zn(CH2CHCH2)(C2H5) (Cp is cyclopentadienyl, C5H5)", "note": "Its own record has doubts.", "ωB97M-V": 93.7, "PW6B95-D3(BJ)": 94.4, "PBE0-D3(BJ)": 97.0, "r²SCAN-D4": 108.8}, {"member": "Pt(CH2CHCH2)2 + Zn(C2H5)2 → Pt(CH2CHCH2)(C2H5) + Zn(CH2CHCH2)(C2H5)", "ωB97M-V": 94.6, "PW6B95-D3(BJ)": 92.7, "PBE0-D3(BJ)": 94.3, "r²SCAN-D4": 94.7}, {"member": "Rh(CH2CHCH2)(CO)2 + Zn(C2H5)2 → Rh(C2H5)(CO)2 + Zn(CH2CHCH2)(C2H5)", "ωB97M-V": 93.9, "PW6B95-D3(BJ)": 92.5, "PBE0-D3(BJ)": 92.5, "r²SCAN-D4": 93.0}, {"member": "Rh(CH2CHCH2)3 + Zn(C2H5)2 → Rh(CH2CHCH2)2(C2H5) + Zn(CH2CHCH2)(C2H5)", "note": "Its own record has doubts.", "ωB97M-V": 57.3, "PW6B95-D3(BJ)": 52.7, "PBE0-D3(BJ)": 52.9, "r²SCAN-D4": 50.2}, {"member": "Ru(CH2CHCH2)2(cod) + Zn(C2H5)2 → Ru(CH2CHCH2)(C2H5)(cod) + Zn(CH2CHCH2)(C2H5) (cod is 1,5-cyclooctadiene, C8H12)", "ωB97M-V": 80.7, "PW6B95-D3(BJ)": 81.3, "PBE0-D3(BJ)": 76.5, "r²SCAN-D4": 76.5}], "agreement": {"margin": 4.0, "all methods": {"on_each_member's_sign": {"agree": 10, "disagree": 0}, "on_each_pair's_order": {"agree": 32, "disagree": 0, "too_close_to_tell": 13}}, "PW6B95-D3(BJ) against ωB97M-V": {"on_each_member's_sign": {"agree": 10, "disagree": 0}, "on_each_pair's_order": {"agree": 34, "disagree": 0, "too_close_to_tell": 11}, "mean_difference": -1.55, "mean_absolute_difference_as_percent_of_the_mean_size": 3.0, "mean_absolute_difference_in_changes_between_members_as_percent_of_their_mean_size": 16.1}, "PBE0-D3(BJ) against ωB97M-V": {"on_each_member's_sign": {"agree": 10, "disagree": 0}, "on_each_pair's_order": {"agree": 34, "disagree": 0, "too_close_to_tell": 11}, "mean_difference": -0.86, "mean_absolute_difference_as_percent_of_the_mean_size": 2.5, "mean_absolute_difference_in_changes_between_members_as_percent_of_their_mean_size": 13.3}, "r²SCAN-D4 against ωB97M-V": {"on_each_member's_sign": {"agree": 10, "disagree": 0}, "on_each_pair's_order": {"agree": 33, "disagree": 0, "too_close_to_tell": 12}, "mean_difference": 0.48, "mean_absolute_difference_as_percent_of_the_mean_size": 5.0, "mean_absolute_difference_in_changes_between_members_as_percent_of_their_mean_size": 29.7}}}, {"quantity": "the enthalpy of the fastest path's highest saddle over the free reactants at 298 K, in kJ/mol", "methods_and_checks": ["Single points in def2-TZVPD in PySCF, on ωB97X-D3(BJ) structures (or in a few cases ωB97X-V's) that the learned potential OrbMol-v2 proposed, with harmonic thermal terms. Each is one reaction of free molecules in the gas, which was listed by rule, and the pair may react faster in another way. Against measurements on small molecules, ωB97M-V missed three of our five marks. Its reaction enthalpies are off by 7 kJ/mol on average (8%) in 27 cases with no transition metal, which passed, and by 20 (24%) in 14 with one, which missed. Its 16 rates of abstraction are off threefold on average, which passed. Its 12 other rates are off twentyfold, and their changes between like cases by 106%, which missed. The worst are its only two of transition metals: Ti(NMe2)4 with NH3 is ten million times too slow, for no known reason, and Fe(CO)4 with H2, which changes spin, 20,000 times too fast. Its 20 activation energies are off by 7 kJ/mol (42%), which missed. In that order CCSD(T), which lacks that Ti case, is off by 6%, 16%, elevenfold, eightfold and 21%. Four more cases have no calculated rate. Nearly all the rates are of silanes and germanes, and none is of Mo, W, Ru, Rh or Ir, nor of an exchange between centres, a silylation, an addition to an oxo or a transfer of O."], "members": [{"member": "Mo(CH2CHCH2)Cp(CO)2 + Zn(C2H5)2 → Mo(C2H5)Cp(CO)2 + Zn(CH2CHCH2)(C2H5) (Cp is cyclopentadienyl, C5H5)", "ωB97M-V": 116.0, "PW6B95-D3(BJ)": 110.7, "PBE0-D3(BJ)": 119.2, "r²SCAN-D4": 108.6}, {"member": "Ni(CH2CHCH2)2 + Zn(C2H5)2 → Ni(CH2CHCH2)(C2H5) + Zn(CH2CHCH2)(C2H5)", "note": "Its own record has doubts.", "ωB97M-V": 12.1, "PW6B95-D3(BJ)": 12.3, "PBE0-D3(BJ)": 9.0, "r²SCAN-D4": -9.4}, {"member": "Pt(CH2CHCH2)2 + Zn(C2H5)2 → Pt(CH2CHCH2)(C2H5) + Zn(CH2CHCH2)(C2H5)", "ωB97M-V": 35.9, "PW6B95-D3(BJ)": 35.8, "PBE0-D3(BJ)": 32.0, "r²SCAN-D4": 26.7}, {"member": "Rh(CH2CHCH2)3 + Zn(C2H5)2 → Rh(CH2CHCH2)2(C2H5) + Zn(CH2CHCH2)(C2H5)", "note": "Its own record has doubts.", "ωB97M-V": 33.3, "PW6B95-D3(BJ)": 25.3, "PBE0-D3(BJ)": 33.2, "r²SCAN-D4": 32.4}, {"member": "Ru(CH2CHCH2)2(cod) + Zn(C2H5)2 → Ru(CH2CHCH2)(C2H5)(cod) + Zn(CH2CHCH2)(C2H5) (cod is 1,5-cyclooctadiene, C8H12)", "ωB97M-V": 98.8, "PW6B95-D3(BJ)": 95.0, "PBE0-D3(BJ)": 95.1, "r²SCAN-D4": 88.8}], "agreement": {"margin": 4.0, "all methods": {"on_each_member's_sign": {"agree": 4, "disagree": 1}, "on_each_pair's_order": {"agree": 9, "disagree": 1}}, "PW6B95-D3(BJ) against ωB97M-V": {"on_each_member's_sign": {"agree": 5, "disagree": 0}, "on_each_pair's_order": {"agree": 9, "disagree": 0, "too_close_to_tell": 1}, "mean_difference": -3.4, "mean_absolute_difference_as_percent_of_the_mean_size": 5.9, "mean_absolute_difference_in_changes_between_members_as_percent_of_their_mean_size": 7.9}, "PBE0-D3(BJ) against ωB97M-V": {"on_each_member's_sign": {"agree": 5, "disagree": 0}, "on_each_pair's_order": {"agree": 9, "disagree": 0, "too_close_to_tell": 1}, "mean_difference": -1.52, "mean_absolute_difference_as_percent_of_the_mean_size": 4.7, "mean_absolute_difference_in_changes_between_members_as_percent_of_their_mean_size": 6.5}, "r²SCAN-D4 against ωB97M-V": {"on_each_member's_sign": {"agree": 4, "disagree": 1}, "on_each_pair's_order": {"agree": 9, "disagree": 0, "too_close_to_tell": 1}, "mean_difference": -9.8, "mean_absolute_difference_as_percent_of_the_mean_size": 16.5, "mean_absolute_difference_in_changes_between_members_as_percent_of_their_mean_size": 16.0}}}]}